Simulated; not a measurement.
{"reaction": "NbBr5 + SiH2Cl2 → Nb(SiHCl2)Br4 + HBr", "what": "Silylation in the gas: the SiHCl2 of SiH2Cl2 takes the place of Br on Nb, and that leaves with its H.", "about": "One reaction of two uncharged molecules in the gas. The first is a precursor for atomic layer or chemical vapour deposition, a fragment of one or the product of its earlier exchanges, and the other a co-reactant, etchant, by-product or radical that it may meet. Such reactions run where doses overlap, and are only analogues of those on a surface. The reaction was listed by rule, so the same pair may react faster in another way, and its molecules may never have been made. Each is taken as a monomer, though some, such as BH3 and many of Al's, dimerise. Formulas show which atoms are joined, and no multiple bonds.", "method": {"program": "PySCF 2.15.1, in Gaussian basis sets with density fitting. Elements beyond Kr have scalar-relativistic core potentials, and lighter ones no relativity.", "search": "The learned potential OrbMol-v2 searched each molecule's shapes, conformers and spins. It sought the path from random guesses with the bonds half made, and by drawing the free molecules together, and followed each saddle down on both sides. Isomers of one complex are taken to interconvert freely.", "structures": "The lowest few forms of each molecule and the lowest path's saddles were relaxed in ωB97X-D3(BJ), in def2-TZVP with def2-SVP on C and H. So were that path's intermediates, and the reactants' complex and the deepest one where the potential binds them by over 34 kJ/mol, in one whole spin. That functional also gave the harmonic vibrations (by finite differences), the dipoles, the Mayer bond orders and the Hirshfeld charges, whose free atoms are spherical, spin-restricted Hartree–Fock ones.", "energies": "Single points on those structures in def2-TZVPD, with no counterpoise correction. ωB97M-V is the main method, and each molecule has the spin that is lowest in it. Open shells are unrestricted, and so is a singlet saddle, pair's complex or molecule with a partly filled d shell, where ωB97X-D3(BJ) finds that lower. Those states were tested for stability only in that functional, from which the others start. The d⁰ molecules of Cr, Ru and Os were tested too, unless a doubt says otherwise, but are taken as open shells only where all four functionals prefer that by 8 kJ/mol or more, since exact exchange favours it. Other singlet molecules are restricted and untested. r²SCAN has no exact exchange, and usually puts barriers too low. Spin–orbit coupling is left out, but for the levels of free O, OH and halogen atoms, which are from separate first-order PBE0 runs in our DFT code.", "CCSD(T)": "On restricted Hartree–Fock orbitals with a frozen core, in def2-TZVPP, plus MP2's change on going to def2-QZVPP. It isn't extrapolated to a complete basis. Transition metals' outer s and p shells, and the d shells of Ga to Br and In to I, are correlated in these valence bases with no counterpoise correction, which overbinds their saddles and complexes (by up to 26 kJ/mol, or 39%, in a few tests in MP2).", "thermal_terms": "Ideal gases at 1 bar, of rigid rotors with unscaled harmonic vibrations, each in one conformer. The entropy of modes under about 100 cm⁻¹ is damped by Grimme's formula. All the methods share these terms.", "rates": "Transition-state theory from the free reactants over each saddle, with Eckart's tunnelling. That is in series with their meeting, as hard spheres 5 Å across, and with the products' parting, by detailed balance with such a meeting (or for a single product, with its falling apart at kT/h). They're forward rates, in the limit of high pressure, with any complex in a steady state. An error of 10 kJ/mol changes one eightfold at 300 °C. The shared entropies' error can be tenfold too, and isn't in the spread."}, "known_errors": ["Against measurements on small molecules, ωB97M-V missed three of our five marks. Its reaction enthalpies are off by 7 kJ/mol on average (8%) in 27 cases with no transition metal, which passed, and by 20 (24%) in 14 with one, which missed. Its 16 rates of abstraction are off threefold on average, which passed. Its 12 other rates are off twentyfold, and their changes between like cases by 106%, which missed. The worst are its only two of transition metals: Ti(NMe2)4 with NH3 is ten million times too slow, for no known reason, and Fe(CO)4 with H2, which changes spin, 20,000 times too fast. Its 20 activation energies are off by 7 kJ/mol (42%), which missed. In that order CCSD(T), which lacks that Ti case, is off by 6%, 16%, elevenfold, eightfold and 21%. Four more cases have no calculated rate. Nearly all the rates are of silanes and germanes, and none is of Mo, W, Ru, Rh or Ir, nor of an exchange between centres, a silylation, an addition to an oxo or a transfer of O.", "In 47 random cases with a rate, most of them small, a separate search from other random starts gave one over ten times higher in 1 (2%), by 300,000 times, and over ten times lower in 2.", "DFT refines only the potential's lowest saddle for a stage, unless that fails. "], "molecules": {"NbBr5": {"spin": "singlet", "reacting_bonds": ["Nb–Br 2.45 Å, order 1.16"], "charges_e": ["Nb +0.61"], "dipole_D": 0.01, "symmetry_number": 6}, "SiH2Cl2": {"spin": "singlet", "reacting_bonds": ["H–Si 1.47 Å, order 0.94"], "dipole_D": 1.23, "symmetry_number": 2}, "Nb(SiHCl2)Br4": {"spin": "singlet", "reacting_bonds": ["Nb–Si 2.55 Å, order 0.91"], "charges_e": ["Nb +0.50"], "dipole_D": 0.84, "symmetry_number": 1}, "HBr": {"spin": "singlet", "reacting_bonds": ["H–Br 1.42 Å, order 0.99"], "dipole_D": 0.95, "symmetry_number": 1}}, "reaction_enthalpy_at_298_K_kJ_mol": {"ωB97M-V": 75.5, "PW6B95-D3(BJ)": 78.5, "PBE0-D3(BJ)": 79.1, "r²SCAN-D4": 98.0, "CCSD(T)": 84.0, "range": "22.5 kJ/mol, 27% of their mean size", "signs": "agree"}, "of_which_zero_point_kJ_mol": -5.4, "reaction_entropy_at_298_K_J_mol_K": -12.4, "ωB97M-V_reaction_free_energy_at_1_bar_kJ_mol": {"100 °C": 80.7, "200 °C": 82.5, "300 °C": 84.3, "400 °C": 86.1}, "paths": [{"whole_spin": "singlet", "tries": 192, "path": "The lowest found. A lower one may exist.", "stages": [{"saddle_between": "the reactants' complex and the products' complex, by descents in DFT", "imaginary_mode_cm-1": "114i", "enthalpy_over_the_free_reactants_at_298_K_kJ_mol": {"ωB97M-V": 119.2, "PW6B95-D3(BJ)": 109.0, "PBE0-D3(BJ)": 101.6, "r²SCAN-D4": 117.4, "range": "17.6 kJ/mol, 16% of their mean size", "signs": "agree"}, "of_which_zero_point_kJ_mol": -5.1, "entropy_at_298_K_J_mol_K": -172.0, "parting": ["Nb–Br 3.00 Å, order 0.45", "H–Si 2.01 Å, order 0.11"], "forming": ["Nb–Si 2.70 Å, order 0.82", "H–Br 1.50 Å, order 0.68"], "charge_on_the_first_reactants_atoms_e": 0.07, "structure_Å": "Nb 0.00 0.00 0.00; Br 2.22 -0.86 -0.18; Br 0.31 1.93 1.41; Br 0.03 1.04 -2.19; Br -2.78 1.11 0.26; Br -0.70 -1.65 1.63; Cl -2.90 -2.91 -0.61; Si -1.52 -1.67 -1.48; H -0.32 -2.46 -1.83; H -2.20 -0.07 -0.47; Cl -2.44 -1.04 -3.19"}]}], "rates": {"°C": [100, 200, 300, 400], "log10_rate_constant_cm3_per_molecule_and_s": {"ωB97M-V": [-32.2, -28.6, -26.2, -24.5], "PW6B95-D3(BJ)": [-30.8, -27.5, -25.3, -23.7], "PBE0-D3(BJ)": [-29.7, -26.6, -24.6, -23.1], "r²SCAN-D4": [-31.9, -28.4, -26.0, -24.4], "range": [2.5, 2.0, 1.6, 1.4]}, "ωB97M-V_log10_chance_per_collision": [-22.6, -19.0, -16.7, -15.0], "ωB97M-V_limited_at_300_°C_by": "a saddle", "ωB97M-V_tunnelling_factor_at_the_highest_saddle": [1.0, 1.0, 1.0, 1.0]}, "notes_on_the_results": {"doubts": ["In the product an atom bridges the metal and a Si (Si–Cl 2.09 Å, order 1.00), which its formula doesn't show."]}, "run_times": ["search over shapes, conformers and spins, with the learned potential OrbMol-v2, 4 runs (2 to 9 atoms): 13 to 27 s each on 4 vCPUs (AMD EPYC, Intel Xeon).", "ωB97X-D3(BJ) relaxations and vibrations, and single points in four functionals, in PySCF (6 atoms): 955 s on 8 vCPUs (AMD EPYC).", "ωB97X-D3(BJ) relaxations and vibrations, and single points in four functionals, in PySCF, 2 runs (2 to 5 atoms): 10 to 66 s each on 4 vCPUs (AMD EPYC).", "ωB97X-D3(BJ) relaxations and vibrations, and single points in four functionals, in PySCF (9 atoms): 2,348 s on 16 vCPUs (AMD EPYC).", "search for a reaction's path, with the learned potential OrbMol-v2, 2 runs (11 atoms): 240 to 401 s each on 16 vCPUs (AMD EPYC).", "ωB97X-D3(BJ) saddle search and vibrations, and single points in four functionals, in PySCF (11 atoms): 9,767 s on 16 vCPUs (AMD EPYC).", "CCSD(T) in a triple-zeta basis, and MP2 in that and a quadruple-zeta one, in PySCF, 2 runs (6 to 9 atoms): 1,318 to 4,830 s each on 32 vCPUs (AMD EPYC).", "CCSD(T) in a triple-zeta basis, and MP2 in that and a quadruple-zeta one, in PySCF, 2 runs (2 to 5 atoms): 6 to 63 s each on 4 vCPUs (AMD EPYC)."]}